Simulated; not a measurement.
{"formula": "TaO2", "space_group": "Pbca", "property": "orbital make-up of the electronic states", "method": {"name": "r²SCAN, with Löwdin's projections of the states", "program": "our DFT code", "known_error": "In our tests on 61 crystals, our DFT code and VASP agreed within 0.05 eV on a centre and 1 point on a share nine times in ten, but another choice of orbitals often changes a share by 10 to 60% of itself, and typically moves a centre by 0.1 eV, or by 0.3 for an early metal's d and 0.7 for a metal's p."}, "notes": ["Our DFT code projects the states on free atoms' orbitals, made orthogonal by Löwdin's method, and our own script averages over energy, so counts and shares are approximate.", "A shell's centre is the mean energy of the middle 80% of its filled states, over all its element's atoms, and its marks are the means around their 10% and 90% points. Its count includes its share of the bonds, so a formally empty shell has one too.", "What a shell has below the lowest energy that is counted, as in the 2s bands of N, O and F, is left out, so its count can be short.", "Energies are from the Fermi level, and states are counted down to −12 eV. A shell may have gaps between its marks, so its centre is a mean and needn't be a level. Weight in a distant band can pull a mark far out, and the centre too.", "Densities of states are of both spins, and are converged to about 5%, except beside narrow peaks and in dips. Those at the Fermi level are averaged over about 0.1 eV, so beside a steep edge they take in its tail.", "The rest of the states lies in shells that aren't named, such as most elements' outer s, or in no orbital, as between the atoms. Most metals' empty p shells aren't projected on, so their neighbours' counts and shares take in part of that weight.", "These states are calculated without spin–orbit coupling, which would split Ta 5d."], "caution": "Some of these results are doubtful; see the notes after them.", "values": {"filled_shells": {"Ta 5d": {"electrons_per_atom": 2.7, "centre_eV": -4.91, "lower_mark_eV": -8.0, "upper_mark_eV": -0.2}, "O 2p": {"electrons_per_atom": 4.9, "centre_eV": -5.62, "lower_mark_eV": -7.9, "upper_mark_eV": -3.7}}, "states_at_the_fermi_level_per_eV_per_atom": 0.049, "mean_states_per_eV_per_atom_in_ranges_from_the_fermi_level": {"−1.5 to 0 eV": 0.22, "−0.3 to 0 eV": 0.56, "0 to 0.3 eV": 0.019, "0 to 1.5 eV": 0.088}, "shares_at_the_fermi_level_percent": {"Ta 5d": 77, "O 2p": 20, "the rest": 3}, "states_at_the_fermi_level_per_eV_per_atom_of_its_element": {"Ta 5d": 0.11, "O 2p": 0.015}}, "structure": {"cell": {"a": 5.293, "b": 9.224, "c": 5.696}, "sites": [["Ta", "8c", 0.0934, 0.1207, 0.111], ["O", "8c", 0.0707, 0.7417, 0.1083], ["O", "8c", 0.2543, 0.5027, 0.3606]], "relaxed_in": "r²SCAN", "starting_structure": "a guess, made by putting other elements into another crystal's structure, and relaxing or resizing it with learned potentials"}, "ground_state": {"method": "r²SCAN", "program": "our DFT code", "energy_above_hull_meV_per_atom": 50, "magnetic_order": "none"}, "notes_on_the_results": {"notes": ["Averaged over about 0.1 eV, the curve that gives the ranges' means has 0.171 at its own Fermi level, so the figures at the Fermi level depend much on how the states are smeared and sampled.", "Within 1.5 eV of the Fermi level the density of states, per eV and atom and averaged over about 0.1 eV, is highest (0.70) at −0.25 eV. It stays above half of that from −0.47 to −0.08 eV. Unaveraged, it is under 0.002, as in a gap or a very light band, from about −3.29 to −0.94 eV.", "The remaining notes are on the crystal's structure and ground state.", "Another structure of this formula, in space group I4_1/a, lies 11 meV per atom below the crystal.", "The ground state's bands, in r²SCAN, touch or overlap only slightly, and that functional can close a real gap."]}, "run_times": {"this_property": ["Our DFT code, r²SCAN single point with density of states (24 atoms, 168 k-points, 1,092-point k-mesh for the density of states): 41 s on 16 vCPUs (AMD EPYC)."]}}